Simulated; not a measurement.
{"formula": "MnRh4Ga3", "space_group": "R-3m", "property": "magnetic ground state among collinear orders", "method": {"name": "r²SCAN", "program": "dft", "known_error": "On metals of V to Ni other than oxides and halides in our tests, it told rightly whether a magnet has a net moment or is an antiferromagnet in 82 of 96, made strong magnets' net moments 14% too large on average, and gave moments to 13 of 22 that have no magnetic order. Its competing phases and elements may have used any of our builds. Put on one zero, their energies agreed within 0.13 meV per atom in nine of ten, but about one magnetic run in fifty ended in another state."}, "notes": ["The moments are spins alone, and a site's is that within a sphere whose radius is about 0.4 of its atom's shortest bond.", "A label such as Rh1 counts that element's sites, in the structure's order.", "The polarisation is averaged over about 0.1 eV.", "Moments that are too large can reverse the polarisation's sign, as they do in iron.", "In our tests r²SCAN made most magnetic metals' net moments too large, a few by over half. A weak moment can be several times too large, and even a large one may not be real."], "caution": "Some of these results are doubtful; see the notes after them.", "values": {"magnetic_order": "ferromagnetic", "kind_of_order_is_decided_in_this_method": true, "net_moment_μB_per_formula_unit": 4.65, "magnetisation_T": 0.5, "site_moments_μB": {"Mn": 3.94, "Rh1": 0.13, "Rh2": 0.24}, "spin_polarisation_at_fermi_level_percent": 4, "list_of_orders": [{"order": "parallel spins", "energy_meV_per_magnetic_atom": 0}, {"order": "spins opposed in none of the Mn–Mn pairs at 4.26 Å and 1/4 at 7.37 Å", "energy_meV_per_magnetic_atom": 15.5}, {"order": "spins opposed in none of the Mn–Mn pairs at 4.26 Å and half at 7.37 Å", "energy_meV_per_magnetic_atom": 16.0}, {"order": "spins opposed in 2/3 of the Mn–Mn pairs at 4.26 Å and 2/3 at 7.37 Å", "energy_meV_per_magnetic_atom": 39}]}, "structure": {"cell": {"a": 4.256, "c": 20.811}, "sites": [["Mn", "3a", 0, 0, 0], ["Rh", "6c", 0, 0, 0.1275], ["Rh", "6c", 0, 0, 0.378], ["Ga", "3b", 0, 0, 0.5], ["Ga", "6c", 0, 0, 0.2535]], "relaxed_in": "r²SCAN", "starting_structure": "a guess, made by putting other elements into another crystal's structure, and relaxing or resizing it with learned potentials"}, "ground_state": {"method": "r²SCAN", "program": "dft", "energy_above_hull_meV_per_atom": 0}, "notes_on_the_results": {"notes": ["By their coarse meshes of k-points, the list's energies can be several meV off.", "Learned potentials relaxed some other structures of this formula and put them higher, and DFT didn't calculate them, so one may still be lower.", "This is the lowest state found from six collinear starts. The list's distances and energies, per Mn, are from rougher runs with fewer k-points, on the structure relaxed from parallel spins. With the two compared states relaxed and with the full k-points, the best other state of short period (spins opposed in none of the pairs at 4.26 Å and half at 7.37 Å) lies 26 meV per Mn higher. An order that turns over less often, as with two layers up and two down, or unevenly, as with one spin in four, lies closer to parallel spins, at +15.5 meV per Mn in the rougher runs, but isn't counted as the best other state. The list leaves out further states, from +45 up."]}}